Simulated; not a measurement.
{"property": "cleavage with guests", "host": "Si", "host_structure": "diamond-cubic", "plane": "(1 0 0)", "guest": "Sb on Si sites", "coverage": "1.69 per nm², which is 1 in 4 of the plane's own cells", "series": ["The cleavage of diamond-cubic Si on (1 0 0), with guests on Si sites, 1 in 4 cells", "The cleavage of diamond-cubic Si on (1 0 0), with Sb on Si sites"], "definition": "The guests lie in an ordered sheet at the cut. The work of separation is the energy to part the crystal at a cut, per unit area, and so is the sum of the two new faces' energies. The rigid one moves the two sides apart with no atom relaxed, and the traction is its slope with the opening. The relaxed work's change for each guest is the guest's energy on the new face less that in the crystal, which is the segregation energy in Rice and Wang's theory of embrittlement. A negative one weakens the crystal. The number of guests is fixed, as in a fast fracture, and every cell is neutral. The relaxed work takes them from their lowest form in the crystal to their lowest on a face, and the rigid one parts the crystal as it has relaxed around them. The rigid values are those of one cut. The cut one layer further along, or one that leaves the guests on the other half, can be weaker. Other defects of the same atoms in the crystal, such as an interstitial guest beside a vacancy, weren't searched, and may be lower. The z axis is the plane's normal, so a slab's upper face is (1 0 0).", "method": "r²SCAN in VASP 6.6.1 (a patched build), on 56 sites that are 19.0 Å thick, in a cell of 7.69 × 7.69 Å, with about 12.5 Å of vacuum once they're apart. The learned potential PET-MAD ranked the plane's cuts, of which r²SCAN's lowest was taken, and searched the clean faces for a reconstruction in this cell. It then relaxed the guest from the faces' outermost Si sites, and from each sort of Si site in the crystal, in 87 relaxations. r²SCAN relaxed the lowest forms, and every value and structure here is DFT's. In the crystal the plane's lattice and the cell's lean were held, and its height relaxed on the coarser mesh, so the traction at no opening isn't quite zero. Moments were tried with the guest in the crystal and on a face. Proposed forms in which a layer peels off, or a whole dense plane of a clean face slides onto other sites, were left out, since in a metastable crystal they begin another phase. The slab's middle, with 16 of its atoms, was held as in the crystal. The rest was relaxed on 8 k-points, and the energy is on 18 k-points, with Gaussian smearing of 0.1 eV and, where its faces differ, a dipole correction. A relaxation had that only if the slab has a gap and its two vacuum levels differ by over 1 eV. The closed cell has the same points in the plane, and its cut was opened by lengthening its third vector, with fewer points along that as it opens. All values are from plane waves to 600 eV and the PAW datasets Si and Sb_d_GW. Stresses were corrected for the basis's Pulay stress. Moments, parallel on each face, were tried on the atoms that lose bonds, in the rigid cut and in any low slab with a gap under 0.6 eV. A magnetic state is given if it's over 4 meV lower, so where moments are just setting in, a traction can be too high by a few per cent of the peak. PBEsol and r²SCAN+rVV10 repeated the key energies, and the traction at r²SCAN's peak, as single points on its structures, strained to their own lattices, but for r²SCAN+rVV10, which is on r²SCAN's. HSE06 repeated the relaxed work on the unstrained structures and 4 k-points, with r²SCAN's change to the finer mesh added. The other functionals had the starting moments of r²SCAN's magnetic states, and tried no others. Bader's charges are from critic2. Its grid moves them by up to 0.04 e among the perfect crystal's like atoms, whose mean is given. In Si's buckled faces they make the raised atoms positive, though those are usually held to take the electrons, so they aren't a measure of how the dangling bonds are filled. Neighbours are listed out to 2.87 Å, or to 1.22 times the nearest one's distance if that is more, and gaps are those on the k-mesh. There is no spin–orbit coupling, zero-point motion or temperature.", "known_errors": "Values of this sort haven't been checked against measurements. In a few tests, a finer k-mesh, a thicker slab or single points in a second code, our DFT code, moved a guest's change in the relaxed work by about 0.01 eV, or under 1% of its cell's work. A harder search of 9 random cases moved none by over 0.01 eV. Those forms are included, but a face, or a guest on a site, may have a lower one too. The changes in the rigid work and the traction depend far more on the guest's form, and on how it lies to the cut: with N in AlN, two equally low forms give the first as 0.0 and −1.0 eV. ", "doubts": ["Some of these results are doubtful; see the notes after them."], "change_in_the_relaxed_work_eV_per_guest": {"r2SCAN": -2.08, "PBEsol": -1.56, "r2SCAN+rVV10": -2.03, "HSE06": -2.1}, "agreement_on_that_change": "The methods agree on the sign. They span 0.54 eV, or 28% of their mean size.", "change_in_the_relaxed_work_percent": {"r2SCAN": -19.3, "PBEsol": -15.8, "r2SCAN+rVV10": -17.1, "HSE06": -19.8}, "change_in_the_rigid_work_eV_per_guest": {"r2SCAN": -3.11, "PBEsol": -2.54, "r2SCAN+rVV10": -3.05}, "change_in_the_peak_traction_percent": {"r2SCAN": -6.6, "PBEsol": -8.2, "r2SCAN+rVV10": -6.2}, "agreement_on_the_traction's_change": "The methods agree on the sign. They span 2 percentage points, or 29% of their mean size.", "relaxed_work_of_separation_J_per_m2": {"with_guests": {"r2SCAN": 2.36, "PBEsol": 2.25, "r2SCAN+rVV10": 2.65, "HSE06": 2.3}, "clean": {"r2SCAN": 2.93, "PBEsol": 2.68, "r2SCAN+rVV10": 3.2, "HSE06": 2.87}}, "peak_traction_GPa": {"with_guests": {"r2SCAN": 31.5, "PBEsol": 27.6, "r2SCAN+rVV10": 31.8}, "clean": {"r2SCAN": 33.8, "PBEsol": 30.1, "r2SCAN+rVV10": 33.9}}, "cut": {"bonds_broken_in_the_cell": "8 Si–Si of 2.36 Å", "outermost_atoms": "4 Si on both faces", "gap_between_its_atomic_planes_ang": 1.36}, "perfect_crystal_r2SCAN": {"space_group": "Fd-3m (227)", "conventional_cell_to_which_the_indices_refer": {"a_ang": 5.44}, "gap_eV": 0.8, "atoms": [{"element": "Si", "neighbours_ang": "4 Si at 2.356", "bader_charge_e": 0.0}]}, "guest_in_the_crystal_r2SCAN": {"distance_from_the_cut's_middle_ang": 0.72, "neighbours_ang": "4 Si at 2.559", "bader_charge_e": -0.44, "expansion_along_the_normal_ang": 0.09, "gap_eV": 0.0, "starts_on_the_coarser_mesh": [{"start": "one of the search's", "ended": "as the one given"}, {"start": "a shake of the best", "energy_eV": 0.0}], "structure": {"cell_ang": [[7.693, 0.0, 0.0], [0.0, 7.693, 0.0], [-1.923, -1.923, 19.128]], "atoms_ang": ["Si -0.153 1.920 0.814", "Si 3.860 3.881 2.093", "Si 1.924 3.847 3.433", "Si 5.769 5.769 4.840", "Si 3.836 5.769 6.174", "Si 7.697 7.697 7.516", "Si 5.774 7.694 8.873", "Si 9.613 9.613 10.245", "Si 7.692 9.615 11.606", "Si 11.541 11.541 12.922", "Si 9.636 11.540 14.295", "Si 13.429 13.450 15.668", "Si 11.540 13.453 17.075", "Si -0.010 5.769 0.687", "Si 3.861 7.661 2.095", "Si 1.923 7.692 3.434", "Si 5.769 9.617 4.800", "Si 3.845 9.617 6.159", "Si 7.697 11.536 7.524", "Si 5.771 11.539 8.881", "Si 9.613 13.467 10.238", "Si 7.693 13.465 11.602", "Si 11.541 15.386 12.963", "Si 9.618 15.387 14.327", "Si 13.432 17.325 15.667", "Si 11.541 17.320 17.074", "Si 15.387 19.233 18.468", "Si 3.999 1.925 0.813", "Si 7.679 3.878 2.095", "Si 5.769 3.866 3.466", "Si 9.617 5.769 4.798", "Si 7.703 5.768 6.171", "Si 11.536 7.697 7.524", "Si 9.613 7.697 8.881", "Si 13.467 9.613 10.237", "Si 11.542 9.607 11.590", "Si 15.386 11.541 12.961", "Si 13.444 11.541 14.296", "Si 17.342 13.449 15.667", "Si 15.385 13.311 16.948", "Si 19.233 15.387 18.420", "Si 3.856 5.770 0.686", "Si 7.679 7.658 2.095", "Si 5.770 7.674 3.467", "Si 9.617 9.617 4.794", "Si 7.695 9.618 6.156", "Si 11.536 11.536 7.526", "Si 9.616 11.536 8.888", "Si 13.467 13.467 10.235", "Si 11.541 13.474 11.587", "Si 15.386 15.386 12.967", "Si 13.463 15.386 14.328", "Si 17.345 17.324 15.666", "Si 15.390 17.463 16.947", "Si 19.233 19.233 18.444", "Sb 15.386 15.387 18.444"]}}, "guest_on_a_face_r2SCAN": {"face": "upper", "height_over_the_host's_outermost_atom_ang": 0.32, "neighbours_ang": "2 Si at 2.607, 1 Si at 2.661", "bader_charge_e": -0.01, "moment_muB": 0.01, "slab_gap_eV": 0.18, "ionisation_energy_of_the_highest_filled_level_which_may_be_a_surface_state_eV": {"upper_face": 4.92, "lower_face": 5.15}, "moment_muB_per_cell": 0.98, "starts_on_the_coarser_mesh": [{"start": "one of the search's", "energy_eV": 0.23, "face": "upper", "height_over_the_host's_outermost_atom_ang": 0.17, "neighbours_ang": "2 Si at 2.594, 1 Si at 2.729"}, {"start": "one of the search's", "energy_eV": 0.16, "face": "upper", "height_over_the_host's_outermost_atom_ang": 0.29, "neighbours_ang": "2 Si at 2.612, 1 Si at 2.624"}, {"start": "a trial of moments", "energy_eV": 0.03, "face": "upper", "height_over_the_host's_outermost_atom_ang": 0.29, "neighbours_ang": "2 Si at 2.607, 1 Si at 2.644", "moment_muB": 0.01}, {"start": "a trial of moments", "ended": "as the one given"}, {"start": "a shake of the best", "energy_eV": 0.0}], "structure": {"cell_ang": [[7.693, 0.0, 0.0], [0.0, 7.693, 0.0], [0.0, 0.0, 30.2]], "atoms_ang": ["Si -0.989 1.923 6.840", "Si 3.957 3.742 7.574", "Si 1.925 3.847 8.821", "Si 5.802 5.770 10.438", "Si 3.828 5.770 11.690", "Si 7.693 7.693 13.050", "Si 5.770 7.693 14.410", "Si 9.617 9.617 15.770", "Si 7.693 9.617 17.130", "Si 11.573 11.540 18.481", "Si 9.602 11.540 19.725", "Si 13.448 13.469 21.343", "Si 11.427 13.516 22.601", "Si 16.432 15.387 23.312", "Si -0.632 5.770 6.126", "Si 3.957 7.798 7.574", "Si 1.925 7.693 8.821", "Si 5.740 9.617 10.437", "Si 3.780 9.617 11.693", "Si 7.693 11.540 13.050", "Si 5.770 11.540 14.410", "Si 9.617 13.463 15.770", "Si 7.693 13.463 17.130", "Si 11.578 15.387 18.497", "Si 9.624 15.387 19.786", "Si 13.447 17.304 21.343", "Si 11.426 17.257 22.601", "Si 4.482 1.923 6.126", "Si 7.586 3.951 7.574", "Si 5.771 3.847 9.110", "Si 9.646 5.770 10.229", "Si 7.762 5.770 11.693", "Si 11.540 7.693 13.050", "Si 9.617 7.693 14.410", "Si 13.463 9.617 15.770", "Si 11.540 9.617 17.130", "Si 15.327 11.540 18.483", "Si 13.445 11.540 19.945", "Si 17.335 13.433 21.077", "Si 15.492 13.417 22.556", "Si 18.633 15.387 23.971", "Si 4.839 5.770 6.840", "Si 7.586 7.589 7.574", "Si 5.772 7.693 9.110", "Si 9.589 9.617 10.229", "Si 7.714 9.617 11.690", "Si 11.540 11.540 13.050", "Si 9.617 11.540 14.410", "Si 13.463 13.463 15.770", "Si 11.540 13.463 17.130", "Si 15.363 15.387 18.494", "Si 13.476 15.387 19.934", "Si 17.335 17.340 21.077", "Si 15.491 17.356 22.556", "Si 18.622 19.233 23.747", "Sb 16.017 19.233 24.287"]}}, "clean_slab_r2SCAN": {"slab_gap_eV": 0.26, "ionisation_energy_of_the_highest_filled_level_which_may_be_a_surface_state_eV": 5.23, "largest_move_from_the_crystal's_sites_ang": 1.15, "gain_over_the_plane's_own_cell_by_reconstructing_J_per_m2": 1.78}, "rigid_opening_with_guests_r2SCAN": {"columns": ["opening_ang", "energy_J_per_m2", "traction_GPa", "gap_eV", "largest_moment_muB"], "rows": ["0 | 0.0 | -0.2 | 0.0 | –", "0.25 | 0.257 | 19.4 | 0.0 | –", "0.45 | 0.749 | 28.9 | 0.0 | –", "0.57 | 1.115 | 31.5 | 0.0 | –", "0.65 | 1.364 | 30.0 | 0.0 | –", "0.9 | 2.059 | 24.7 | 0.0 | –", "1.4 | 3.035 | 13.9 | 0.0 | –", "2.2 | 3.721 | 4.58 | 0.0 | 0.18", "apart | 4.036 | – | 0.0 | 0.2"]}, "rigid_opening_clean_r2SCAN": {"columns": ["opening_ang", "energy_J_per_m2", "traction_GPa", "gap_eV"], "rows": ["0 | 0.0 | 0.0 | 0.78", "0.25 | 0.279 | 21.0 | 0.52", "0.45 | 0.817 | 31.7 | 0.14", "0.59 | 1.286 | 33.8 | 0.0", "0.65 | 1.487 | 33.5 | 0.0", "0.9 | 2.298 | 28.2 | 0.0", "1.4 | 3.482 | 18.0 | 0.0", "2.2 | 4.394 | 6.51 | 0.0", "apart | 4.877 | – | 0.0"]}, "notes_on_the_results": {"doubts": ["From either of two starts, a single point for PBEsol's value kept under half the moments of the state that it repeats, so it may be another magnetic state's."]}, "run_times": ["r²SCAN relaxation of the crystal, in VASP (2 atoms): 70 s on 16 vCPUs (AMD EPYC).", "a search of cuts and their faces on the learned potential PET-MAD (14 atoms): 93 s on 16 vCPUs (AMD EPYC).", "r²SCAN relaxation of a slab, in VASP (14 atoms): 105 s on 16 vCPUs (AMD EPYC).", "r²SCAN trial of moments, in VASP (14 atoms): 1,219 s on 16 vCPUs (AMD EPYC).", "r²SCAN relaxation of a slab, from a shake, in VASP (14 atoms): 1,019 s on 16 vCPUs (AMD EPYC).", "a search of faces in a wider cell on the learned potential PET-MAD (56 atoms): 980 s on 16 vCPUs (AMD EPYC).", "r²SCAN relaxation of a slab, in VASP, 6 runs (56 atoms): 615 to 7,291 s each on 32 vCPUs (AMD EPYC).", "r²SCAN trial of moments, in VASP, 2 runs (56 atoms): 471 to 1,491 s each on 32 vCPUs (AMD EPYC, Intel Xeon).", "r²SCAN relaxation of a slab, from a shake, in VASP, 2 runs (56 atoms): 743 to 4,653 s each on 32 vCPUs (AMD EPYC).", "a search of a guest's sites on the learned potential PET-MAD (56 atoms): 314 s on 16 vCPUs (AMD EPYC).", "r²SCAN single point of the closed cell, in VASP, 5 runs (56 atoms): 141 to 619 s each on 32 vCPUs (AMD EPYC, Intel Xeon).", "r²SCAN single point of a slab, in VASP, 6 runs (56 atoms): 404 to 7,747 s each on 32 vCPUs (AMD EPYC, Intel Xeon).", "r²SCAN single point of a partly opened cut, in VASP, 14 runs (56 atoms): 449 to 12,904 s each on 32 vCPUs (AMD EPYC, Intel Xeon).", "PBEsol relaxation of the crystal, in VASP (2 atoms): 32 s on 16 vCPUs (AMD EPYC).", "PBEsol single point of the closed cell, in VASP, 2 runs (56 atoms): 166 to 301 s each on 32 vCPUs (AMD EPYC, Intel Xeon).", "PBEsol single point of a slab, in VASP, 5 runs (56 atoms): 249 to 1,436 s each on 32 vCPUs (AMD EPYC, Intel Xeon).", "PBEsol single point of a partly opened cut, in VASP, 2 runs (56 atoms): 215 to 755 s each on 32 vCPUs (AMD EPYC, Intel Xeon).", "r²SCAN+rVV10 single point of the closed cell, in VASP, 2 runs (56 atoms): 300 to 868 s each on 32 vCPUs (AMD EPYC, Intel Xeon).", "r²SCAN+rVV10 single point of a slab, in VASP, 4 runs (56 atoms): 581 to 2,816 s each on 32 vCPUs (AMD EPYC, Intel Xeon).", "r²SCAN+rVV10 single point of a partly opened cut, in VASP, 2 runs (56 atoms): 1,130 to 1,663 s each on 32 vCPUs (Intel Xeon).", "HSE06 single point of the closed cell, in VASP, 2 runs (56 atoms): 695 to 3,386 s each on 32 vCPUs (AMD EPYC).", "HSE06 single point of a slab, in VASP, 2 runs (56 atoms): 1,067 to 8,311 s each on 32 vCPUs (AMD EPYC, Intel Xeon).", "r²SCAN relaxation of the crystal with its guest, in VASP (56 atoms): 604 s on 32 vCPUs (AMD EPYC).", "r²SCAN relaxation of the crystal with its guest, from a shake, in VASP (56 atoms): 1,088 s on 32 vCPUs (AMD EPYC)."]}